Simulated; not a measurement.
{"formula": "Ca5Ta4O15", "space_group": "P-3c1", "property": "infrared spectrum", "method": {"name": "r²SCAN, from the harmonic vibrations at Γ and the Born charges", "program": "dft", "known_error": "In our tests of r²SCAN on 200 measured infrared and Raman lines of 41 crystals, half of the frequencies were within 1.6% and nine in ten within 7%, soft ones worst, but no intensity was compared with a measurement."}, "notes": ["By symmetry, the optical modes are 11A1g + 24Eg, seen in Raman spectra alone; 12A2u + 23Eu, seen in infrared spectra alone; and 11A1u + 13A2g, seen in neither.", "Only a few kinds of bond are examined in naming a mode's motion, so it may also stretch others.", "The lines are at their harmonic, transverse frequencies. Stability away from Γ wasn't calculated. Intensities are areas, averaged over directions and for a mole of the formula as it's written. A relative one has the largest as 100, and is null where symmetry forbids the line. Brackets give the direction of the field that is absorbed. Only the main shares of the kinetic energy are given.", "The values leave out spin–orbit coupling.", "The remaining notes are on the crystal's structure and ground state.", "In a wide-gap oxide of Ti, V, Nb, Ta, Mo or W, the gap in r²SCAN is typically 0 to 15% below the measured edge of absorption, by our tests."], "caution": "The crystal's structure or ground state is in some doubt; see the notes after the results.", "values": {"infrared_active_lines": 35, "strongest_line_cm-1": 583, "its_intensity_km_per_mol": 4968, "total_intensity_km_per_mol": 29228, "highest_polar_longitudinal_frequency_cm-1": 881, "lines": [{"frequency_cm-1": 45, "symmetry": "Eg", "relative_intensity": null, "raman_active": true, "kinetic_energy": "Ta 63%, O 25%"}, {"frequency_cm-1": 60, "symmetry": "Eu (⊥ c)", "relative_intensity": 0, "raman_active": false, "kinetic_energy": "Ta 58%, Ca 22%, O 20%"}, {"frequency_cm-1": 66, "symmetry": "A2g", "relative_intensity": null, "raman_active": false, "kinetic_energy": "Ta 75%, O 19%"}, {"frequency_cm-1": 88, "symmetry": "Eg", "relative_intensity": null, "raman_active": true, "kinetic_energy": "Ta 48%, O 40%"}, {"frequency_cm-1": 88, "symmetry": "Eu (⊥ c)", "relative_intensity": 22, "raman_active": false, "kinetic_energy": "O 47%, Ta 37%, Ca 16%"}, {"frequency_cm-1": 97, "symmetry": "A1u", "relative_intensity": null, "raman_active": false, "kinetic_energy": "Ta 54%, Ca 24%, O 22%"}, {"frequency_cm-1": 99, "symmetry": "A2u (∥ c)", "relative_intensity": 1, "raman_active": false, "kinetic_energy": "Ca 76%, Ta 22%"}, {"frequency_cm-1": 101, "symmetry": "A2g", "relative_intensity": null, "raman_active": false, "kinetic_energy": "Ca 81%, Ta 18%"}, {"frequency_cm-1": 106, "symmetry": "Eg", "relative_intensity": null, "raman_active": true, "kinetic_energy": "Ta 51%, O 36%"}, {"frequency_cm-1": 124, "symmetry": "A1g", "relative_intensity": null, "raman_active": true, "kinetic_energy": "Ta 59%, Ca 22%, O 19%"}, {"frequency_cm-1": 126, "symmetry": "Eu (⊥ c)", "relative_intensity": 0, "raman_active": false, "kinetic_energy": "O 60%, Ca 21%, Ta 19%"}, {"frequency_cm-1": 132, "symmetry": "A2u (∥ c)", "relative_intensity": 7, "raman_active": false, "kinetic_energy": "Ca 81%"}, {"frequency_cm-1": 141, "symmetry": "A2g", "relative_intensity": null, "raman_active": false, "kinetic_energy": "Ca 83%"}, {"frequency_cm-1": 146, "symmetry": "Eu (⊥ c)", "relative_intensity": 21, "raman_active": false, "kinetic_energy": "O 51%, Ta 28%, Ca 20%"}, {"frequency_cm-1": 147, "symmetry": "A1g", "relative_intensity": null, "raman_active": true, "kinetic_energy": "Ca 70%, Ta 27%"}, {"frequency_cm-1": 148, "symmetry": "A1u", "relative_intensity": null, "raman_active": false, "kinetic_energy": "Ca 68%, Ta 28%"}, {"frequency_cm-1": 153, "symmetry": "Eg", "relative_intensity": null, "raman_active": true, "kinetic_energy": "O 70%, Ta 24%"}, {"frequency_cm-1": 157, "symmetry": "Eg", "relative_intensity": null, "raman_active": true, "kinetic_energy": "Ta 51%, O 44%"}, {"frequency_cm-1": 171, "symmetry": "A2g", "relative_intensity": null, "raman_active": false, "kinetic_energy": "Ca 54%, Ta 37%"}, {"frequency_cm-1": 177, "symmetry": "Eu (⊥ c)", "relative_intensity": 48, "raman_active": false, "kinetic_energy": "O 56%, Ca 28%, Ta 16%"}, {"frequency_cm-1": 178, "symmetry": "A2u (∥ c)", "relative_intensity": 0, "raman_active": false, "kinetic_energy": "Ta 63%, Ca 26%"}, {"frequency_cm-1": 185, "symmetry": "Eg", "relative_intensity": null, "raman_active": true, "kinetic_energy": "O 59%, Ta 23%, Ca 18%"}, {"frequency_cm-1": 196, "symmetry": "A1g", "relative_intensity": null, "raman_active": true, "kinetic_energy": "Ca 84%"}, {"frequency_cm-1": 209, "symmetry": "A2g", "relative_intensity": null, "raman_active": false, "kinetic_energy": "Ca 54%, Ta 36%"}, {"frequency_cm-1": 210, "symmetry": "Eu (⊥ c)", "relative_intensity": 0, "raman_active": false, "kinetic_energy": "Ca 60%, O 20%, Ta 19%"}, {"frequency_cm-1": 214, "symmetry": "Eg", "relative_intensity": null, "raman_active": true, "kinetic_energy": "Ca 44%, O 37%, Ta 18%"}, {"frequency_cm-1": 215, "symmetry": "Eu (⊥ c)", "relative_intensity": 0, "raman_active": false, "kinetic_energy": "Ca 61%, Ta 23%, O 16%"}, {"frequency_cm-1": 220, "symmetry": "Eu (⊥ c)", "relative_intensity": 17, "raman_active": false, "kinetic_energy": "Ca 51%, O 31%, Ta 18%"}, {"frequency_cm-1": 221, "symmetry": "A2u (∥ c)", "relative_intensity": 45, "raman_active": false, "kinetic_energy": "Ca 51%, O 39%"}, {"frequency_cm-1": 221, "symmetry": "A1u", "relative_intensity": null, "raman_active": false, "kinetic_energy": "Ta 91%"}, {"frequency_cm-1": 226, "symmetry": "A1g", "relative_intensity": null, "raman_active": true, "kinetic_energy": "Ta 89%"}, {"frequency_cm-1": 234, "symmetry": "Eg", "relative_intensity": null, "raman_active": true, "kinetic_energy": "Ca 65%, O 27%"}, {"frequency_cm-1": 243, "symmetry": "Eg", "relative_intensity": null, "raman_active": true, "kinetic_energy": "Ca 54%, O 37%"}, {"frequency_cm-1": 248, "symmetry": "Eu (⊥ c)", "relative_intensity": 0, "raman_active": false, "kinetic_energy": "Ca 77%, Ta 18%"}, {"frequency_cm-1": 251, "symmetry": "Eg", "relative_intensity": null, "raman_active": true, "kinetic_energy": "Ca 72%, O 18%"}, {"frequency_cm-1": 257, "symmetry": "A1u", "relative_intensity": null, "raman_active": false, "kinetic_energy": "Ca 80%"}, {"frequency_cm-1": 259, "symmetry": "Eu (⊥ c)", "relative_intensity": 33, "raman_active": false, "kinetic_energy": "Ca 54%, O 27%, Ta 19%"}, {"frequency_cm-1": 260, "symmetry": "Eg", "relative_intensity": null, "raman_active": true, "kinetic_energy": "Ca 65%, O 21%"}, {"frequency_cm-1": 263, "symmetry": "Eu (⊥ c)", "relative_intensity": 54, "raman_active": false, "kinetic_energy": "O 61%, Ca 32%"}, {"frequency_cm-1": 269, "symmetry": "Eg", "relative_intensity": null, "raman_active": true, "kinetic_energy": "Ca 49%, O 28%, Ta 23%"}, {"frequency_cm-1": 272, "symmetry": "Eu (⊥ c)", "relative_intensity": 7, "raman_active": false, "kinetic_energy": "Ta 44%, O 43%"}, {"frequency_cm-1": 274, "symmetry": "Eu (⊥ c)", "relative_intensity": 15, "raman_active": false, "kinetic_energy": "O 79%"}, {"frequency_cm-1": 276, "symmetry": "Eg", "relative_intensity": null, "raman_active": true, "kinetic_energy": "O 50%, Ca 27%, Ta 23%"}, {"frequency_cm-1": 279, "symmetry": "A2u (∥ c)", "relative_intensity": 18, "raman_active": false, "kinetic_energy": "O 50%, Ca 31%, Ta 19%"}, {"frequency_cm-1": 282, "symmetry": "Eg", "relative_intensity": null, "raman_active": true, "kinetic_energy": "O 55%, Ca 38%"}, {"frequency_cm-1": 282, "symmetry": "A2g", "relative_intensity": null, "raman_active": false, "kinetic_energy": "O 86%"}, {"frequency_cm-1": 283, "symmetry": "A1g", "relative_intensity": null, "raman_active": true, "kinetic_energy": "O 88%"}, {"frequency_cm-1": 301, "symmetry": "A1u", "relative_intensity": null, "raman_active": false, "kinetic_energy": "O 98%"}, {"frequency_cm-1": 309, "symmetry": "A1g", "relative_intensity": null, "raman_active": true, "kinetic_energy": "O 97%"}, {"frequency_cm-1": 311, "symmetry": "Eg", "relative_intensity": null, "raman_active": true, "kinetic_energy": "O 80%, Ca 16%"}, {"frequency_cm-1": 314, "symmetry": "Eu (⊥ c)", "relative_intensity": 58, "raman_active": false, "kinetic_energy": "O 88%"}, {"frequency_cm-1": 317, "symmetry": "A2u (∥ c)", "relative_intensity": 10, "raman_active": false, "kinetic_energy": "O 97%"}, {"frequency_cm-1": 321, "symmetry": "A1u", "relative_intensity": null, "raman_active": false, "kinetic_energy": "O 96%"}, {"frequency_cm-1": 326, "symmetry": "A2g", "relative_intensity": null, "raman_active": false, "kinetic_energy": "O 97%"}, {"frequency_cm-1": 340, "symmetry": "A2u (∥ c)", "relative_intensity": 4, "raman_active": false, "kinetic_energy": "O 97%"}, {"frequency_cm-1": 354, "symmetry": "Eg", "relative_intensity": null, "raman_active": true, "kinetic_energy": "O 91%"}, {"frequency_cm-1": 358, "symmetry": "A1g", "relative_intensity": null, "raman_active": true, "kinetic_energy": "O 99%"}, {"frequency_cm-1": 360, "symmetry": "A1u", "relative_intensity": null, "raman_active": false, "kinetic_energy": "O 98%"}, {"frequency_cm-1": 365, "symmetry": "Eu (⊥ c)", "relative_intensity": 5, "raman_active": false, "kinetic_energy": "O 95%"}, {"frequency_cm-1": 385, "symmetry": "A2g", "relative_intensity": null, "raman_active": false, "kinetic_energy": "O 92%"}, {"frequency_cm-1": 388, "symmetry": "Eg", "relative_intensity": null, "raman_active": true, "kinetic_energy": "O 96%"}, {"frequency_cm-1": 400, "symmetry": "Eu (⊥ c)", "relative_intensity": 0, "raman_active": false, "kinetic_energy": "O 97%"}, {"frequency_cm-1": 423, "symmetry": "A2u (∥ c)", "relative_intensity": 6, "raman_active": false, "kinetic_energy": "O 91%"}, {"frequency_cm-1": 425, "symmetry": "A2g", "relative_intensity": null, "raman_active": false, "kinetic_energy": "O 97%"}, {"frequency_cm-1": 427, "symmetry": "Eg", "relative_intensity": null, "raman_active": true, "kinetic_energy": "O 99%"}, {"frequency_cm-1": 430, "symmetry": "A1g", "relative_intensity": null, "raman_active": true, "kinetic_energy": "O 92%"}, {"frequency_cm-1": 430, "symmetry": "A2u (∥ c)", "relative_intensity": 4, "raman_active": false, "kinetic_energy": "O 93%"}, {"frequency_cm-1": 431, "symmetry": "A1u", "relative_intensity": null, "raman_active": false, "kinetic_energy": "O 92%"}, {"frequency_cm-1": 432, "symmetry": "Eu (⊥ c)", "relative_intensity": 1, "raman_active": false, "kinetic_energy": "O 98%"}, {"frequency_cm-1": 445, "symmetry": "A1g", "relative_intensity": null, "raman_active": true, "kinetic_energy": "O 95%"}, {"frequency_cm-1": 446, "symmetry": "A2g", "relative_intensity": null, "raman_active": false, "kinetic_energy": "O 92%"}, {"frequency_cm-1": 458, "symmetry": "A1u", "relative_intensity": null, "raman_active": false, "kinetic_energy": "O 84%"}, {"frequency_cm-1": 468, "symmetry": "Eg", "relative_intensity": null, "raman_active": true, "kinetic_energy": "O 100%"}, {"frequency_cm-1": 469, "symmetry": "Eu (⊥ c)", "relative_intensity": 0, "raman_active": false, "kinetic_energy": "O 100%"}, {"frequency_cm-1": 583, "symmetry": "Eu (⊥ c)", "relative_intensity": 100, "raman_active": false, "kinetic_energy": "O 99%", "motion": "stretches Ta–O"}, {"frequency_cm-1": 583, "symmetry": "Eg", "relative_intensity": null, "raman_active": true, "kinetic_energy": "O 99%", "motion": "stretches Ta–O"}, {"frequency_cm-1": 590, "symmetry": "Eu (⊥ c)", "relative_intensity": 2, "raman_active": false, "kinetic_energy": "O 99%", "motion": "stretches Ta–O"}, {"frequency_cm-1": 590, "symmetry": "Eg", "relative_intensity": null, "raman_active": true, "kinetic_energy": "O 99%", "motion": "stretches Ta–O"}, {"frequency_cm-1": 598, "symmetry": "A2u (∥ c)", "relative_intensity": 67, "raman_active": false, "kinetic_energy": "O 94%", "motion": "stretches Ta–O"}, {"frequency_cm-1": 605, "symmetry": "Eu (⊥ c)", "relative_intensity": 3, "raman_active": false, "kinetic_energy": "O 99%", "motion": "stretches Ta–O"}, {"frequency_cm-1": 605, "symmetry": "Eg", "relative_intensity": null, "raman_active": true, "kinetic_energy": "O 99%", "motion": "stretches Ta–O"}, {"frequency_cm-1": 653, "symmetry": "Eg", "relative_intensity": null, "raman_active": true, "kinetic_energy": "O 93%", "motion": "stretches Ta–O"}, {"frequency_cm-1": 653, "symmetry": "Eg", "relative_intensity": null, "raman_active": true, "kinetic_energy": "O 93%", "motion": "stretches Ta–O"}, {"frequency_cm-1": 653, "symmetry": "Eu (⊥ c)", "relative_intensity": 8, "raman_active": false, "kinetic_energy": "O 93%", "motion": "stretches Ta–O"}, {"frequency_cm-1": 653, "symmetry": "Eu (⊥ c)", "relative_intensity": 30, "raman_active": false, "kinetic_energy": "O 93%", "motion": "stretches Ta–O"}, {"frequency_cm-1": 767, "symmetry": "A2g", "relative_intensity": null, "raman_active": false, "kinetic_energy": "O 90%", "motion": "stretches Ta–O"}, {"frequency_cm-1": 791, "symmetry": "A1g", "relative_intensity": null, "raman_active": true, "kinetic_energy": "O 94%", "motion": "stretches Ta–O"}, {"frequency_cm-1": 794, "symmetry": "A1u", "relative_intensity": null, "raman_active": false, "kinetic_energy": "O 93%", "motion": "stretches Ta–O"}, {"frequency_cm-1": 825, "symmetry": "A2g", "relative_intensity": null, "raman_active": false, "kinetic_energy": "O 97%", "motion": "stretches Ta–O"}, {"frequency_cm-1": 825, "symmetry": "A2u (∥ c)", "relative_intensity": 0, "raman_active": false, "kinetic_energy": "O 96%", "motion": "stretches Ta–O"}, {"frequency_cm-1": 848, "symmetry": "A1u", "relative_intensity": null, "raman_active": false, "kinetic_energy": "O 98%", "motion": "stretches Ta–O"}, {"frequency_cm-1": 848, "symmetry": "A1g", "relative_intensity": null, "raman_active": true, "kinetic_energy": "O 99%", "motion": "stretches Ta–O"}, {"frequency_cm-1": 881, "symmetry": "A2u (∥ c)", "relative_intensity": 0, "raman_active": false, "kinetic_energy": "O 100%", "motion": "stretches Ta–O"}, {"frequency_cm-1": 881, "symmetry": "A2g", "relative_intensity": null, "raman_active": false, "kinetic_energy": "O 100%", "motion": "stretches Ta–O"}]}, "structure": {"cell": {"a": 5.506, "c": 22.698}, "sites": [["Ca", "2a", 0, 0, 0.25], ["Ca", "4d", "1/3", "2/3", 0.0194], ["Ca", "4d", "1/3", "2/3", 0.3671], ["Ta", "4c", 0, 0, 0.0927], ["Ta", "4d", "1/3", "2/3", 0.198], ["O", "6f", 0.4251, 0, 0.25], ["O", "12g", 0.0657, 0.3339, 0.444], ["O", "12g", 0.0823, 0.3248, 0.6549]], "relaxed_in": "r²SCAN", "starting_structure": "a guess, made by putting other elements into another crystal's structure, and relaxing or resizing it with learned potentials"}, "ground_state": {"method": "r²SCAN", "program": "dft", "energy_above_hull_meV_per_atom": 3, "magnetic_order": "none"}, "notes_on_the_results": {"notes": ["The Born charges, as means over directions and each element's atoms, are 2.59 for Ca, 6.56 for Ta and −2.61 for O. A line's dipole needn't follow from the mean Born charges, since their principal values run from 1.85 to 3.18 for Ca and from −5.18 to −1.40 for O.", "The remaining notes are on the crystal's structure and ground state.", "Learned potentials relaxed some other structures of this formula and put them higher, and DFT didn't calculate them, so one may still be lower."]}, "run_times": {"this_property": ["r²SCAN DFPT Γ-point phonons, permittivity and Born charges with their ground state (48 atoms, 16 k-points, further k-points of its own for the field's response): 3.3 min on 16 vCPUs (AMD EPYC)."]}}